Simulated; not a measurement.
{"material": "I4/mcm AgAuF₄(100) on P6₃mc GaN(11-20)", "family": "junctions of semiconductors and insulators", "design": {"substrate": "GaN", "film": "AgAuF4", "fit": 1}, "method": "One abrupt interface between two stoichiometric slabs in vacuum, at 0 K, with the film strained to the substrate. Indices are on the axes of each space group's standard setting. Each crystal was relaxed beforehand in r²SCAN+rVV10 in VASP. The learned potential PET-MAD ranked its faces and endings, and with D3 chose the arrangement, and but for magnetic metals and some other magnets set the film's thinning and inner displacements and each slab's far face, which DFT holds as they are. r²SCAN+rVV10 in our DFT code (PAW, 480 eV, dipole correction) relaxed up to 6 Å on each side of the interface, and the same atoms of each slab alone, for up to three pairs of endings. The values are those of the pair with the highest work of separation less the cost of its two cuts, which is the potential's less what the bare slabs gain in DFT. Band edges are those of the unstrained bulk crystals in HSE06, plus any spin–orbit shift from r²SCAN in VASP, lined up by the atoms' potentials in each slab's middle, and followed to the interface along any field there.", "check_against_measurements": {"summary": "The valence offsets were compared with published measurements on 103 pairs, whatever face was measured, and the conduction offsets on 40, many of them derived from measured gaps. They were 0.91 and 0.93 eV off (root mean square). Half of the valence offsets were within 0.38 eV, but 19 missed by over 1 eV, and the worst by 3.9 eV. Sorted afterwards, those with a face that is said to be made neutral by a partly filled plane, or with a warning of a field, did no better than predicting no change, and those with a gap of over 6 eV were about 1.2 eV off. The work and the dipole are unchecked. About a fifth of the library was added after this comparison: most of its magnets, ordered alloys and semimetals, every crystal of over 24 atoms, and those with Pr, Nd or a noble gas.", "properties": {"valence offset": {"bar": "missed, with a mean error in a change of 0.92 eV, against a bar of 0.35 and 1.76 for predicting no change", "least_change_taken_as_resolved": "0.95 eV"}, "conduction offset": {"bar": "missed, with a mean error in a change of 0.70 eV, against a bar of 0.35 and 1.42 for predicting no change", "least_change_taken_as_resolved": "0.95 eV"}}}, "known_limit": "Our DFT code often warns that a k-mesh, which is shifted off Γ, lacks the crystal's symmetry. For 107 bulk crystals with that warning, the HSE06 gaps were within 0.1 eV of VASP's. Its effect on the slabs is untested.", "warnings": ["Nothing tests how far the two crystals would react in time, or whether this interface could be grown. Other faces, endings or oxygen contents can give very different values."], "caution": "Some of these results are doubtful; see the notes after them.", "substrate": {"formula": "GaN", "space_group": "P6_3mc", "lattice_lengths_A": [3.182, 3.182, 5.183], "face": "(11-20)", "cells_in_the_ending": 1, "outer_planes_before_relaxing": "Ga₂N₂, Ga₂N₂ at 1.6 Å", "on_the_relaxed_bare_face": "each element's outermost atom lies at a depth of 0.0 Å for N and 0.2 Å for Ga", "hse06_gap_eV": 3.2, "r2scan_rvv10_gap_without_spin_orbit_coupling_eV": 2.32, "spin_orbit_coupling_included": true, "bare_ionisation_energy_eV": 6.62, "bare_electron_affinity_eV": 3.42}, "film": {"formula": "AgAuF4", "space_group": "I4/mcm", "lattice_lengths_A": [5.623, 5.623, 10.803], "face": "(100)", "cells_in_the_ending": 1, "outer_planes_before_relaxing": "F₄, Ag₂Au₂ at 1.0 Å, F₄ at 2.0 Å, F₄ at 2.8 Å", "on_the_relaxed_bare_face": "each element's outermost atom lies at a depth of 0.0 Å for F, 1.0 Å for Au and 1.0 Å for Ag", "note": "The lattice lengths are the unstrained crystal's, and the bare levels the strained film's.", "hse06_gap_eV": 2.3, "r2scan_rvv10_gap_without_spin_orbit_coupling_eV": 1.03, "spin_orbit_coupling_included": true, "bare_ionisation_energy_eV": 8.03, "bare_electron_affinity_eV": 5.73}, "fit": "1 cell of AgAuF₄(100) on 2 of GaN(11-20), with [010] along [1-100], in 57.1 Å² and 192 atoms; the film is strained by −2.0% and −4.0% in the plane and +5.2% along its normal", "values": {"valence_offset_eV": 0.17, "conduction_offset_eV": -0.73, "work_of_separation_J_per_m2": 2.33, "shortest_distance_across_A": 1.82, "interface_dipole_eV": 1.58, "alignment": "straddling (type I), with the lower conduction edge in AgAuF₄ and the higher valence edge in AgAuF₄"}, "standard_errors": {}, "definitions": {"valence_offset_eV": "The film's valence edge less the substrate's.", "conduction_offset_eV": "The film's conduction edge less the substrate's.", "work_of_separation_J_per_m2": "The energy to part the interface into two relaxed slabs, with the film still strained.", "shortest_distance_across_A": "The shortest distance between an atom of the substrate and one of the film.", "interface_dipole_eV": "How far joining raises the film's levels against the substrate's, from where a common vacuum level puts them."}, "search": ["the learned potential PET-MAD, with D3's dispersion, relaxed 32 placings, and has a work of separation of 2.25 J/m² for this one", "GaN ends, before relaxing and in one cell of its face, in Ga₂N₂, Ga₂N₂ at 1.6 Å", "AgAuF₄ ends, before relaxing and in one cell of its face, in F₄, Ag₂Au₂ at 1.0 Å, F₄ at 2.0 Å, F₄ at 2.8 Å"], "other_endings": [], "bonding": "shortest distance across 1.82 Å (F–Ga, the film's atom first); contacts within 1.17 times their covalent radii and 0.7 Å of both atoms' shortest: F–Ga 7.0 per nm² at 1.82–1.93 Å, Au–N 3.5 per nm² at 2.04–2.05 Å, Ag–N 3.5 per nm² at 2.27–2.34 Å", "structure": {"cell_A": [[0.0, 5.512, 0.0], [-10.366, 0.0, 0.0], [0.0, 0.0, 56.0]], "symbols": "Ga Ga N N Ga Ga N N Ga Ga N N Ga Ga N N Ga Ga N N Ga Ga N N Ga Ga N N Ga Ga N N Ga Ga N N Ga Ga N N Ga Ga N N Ga Ga N N Ga Ga N N Ga Ga N N Ga Ga N N Ga Ga N N Ga Ga N N Ga Ga N N Ga Ga N N Ga Ga N N Ga Ga N N Ga Ga N N Ga Ga N N Ga Ga N N F F F F Ag Ag Au Au F F F F F F F F Ag Ag Au Au F F F F F F F F Ag Ag Au Au F F F F F F F F Ag Ag Au Au F F F F F F F F Ag Ag Au Au F F F F F F F F Ag Ag Au Au F F F F F F F F Ag Ag Au Au F F F F F F F F Ag Ag Au Au F F F F", "substrate_atoms": 96, "positions_from_the_learned_potential_A": [[-0.13, 0.73, 7.47], [-2.72, 4.78, 7.47], [-1.93, 0.93, 7.24], [-4.52, 4.57, 7.24], [-0.0, 3.65, 8.79], [-2.59, 1.86, 8.79], [-1.95, 3.68, 8.83], [-4.54, 1.84, 8.83], [-0.01, 0.91, 10.45], [-2.6, 4.6, 10.45], [-1.96, 0.93, 10.42], [-4.55, 4.58, 10.42], [-0.0, 3.67, 12.01], [-2.59, 1.84, 12.01], [-1.95, 3.67, 12.01], [-4.54, 1.84, 12.01], [-0.0, 0.92, 13.6], [-2.59, 4.59, 13.6], [-1.95, 0.92, 13.6], [-4.54, 4.59, 13.6], [-0.0, 3.67, 15.2], [-2.59, 1.84, 15.2], [-1.95, 3.67, 15.2], [-4.54, 1.84, 15.2], [-0.0, 0.92, 16.79], [-2.59, 4.59, 16.79], [-1.95, 0.92, 16.79], [-4.54, 4.59, 16.79], [-0.0, 3.67, 18.38], [-2.59, 1.84, 18.38], [-1.95, 3.67, 18.38], [-4.54, 1.84, 18.38], [-10.36, 0.92, 19.97], [-2.59, 4.59, 19.97], [-1.95, 0.91, 19.95], [-4.54, 4.59, 19.96], [-0.0, 3.67, 21.54], [-2.59, 1.83, 21.53], [-1.95, 3.67, 21.54], [-4.54, 1.83, 21.57], [-0.01, 0.9, 23.17], [-2.58, 4.57, 23.18], [-1.96, 0.89, 23.1], [-4.53, 4.58, 23.13], [-0.05, 3.68, 24.65], [-2.6, 1.88, 24.62], [-1.93, 3.62, 24.7], [-4.52, 1.81, 24.74], [-5.31, 0.73, 7.47], [-7.9, 4.78, 7.47], [-7.12, 0.93, 7.24], [-9.71, 4.57, 7.24], [-5.18, 3.65, 8.79], [-7.77, 1.86, 8.79], [-7.13, 3.68, 8.83], [-9.72, 1.84, 8.83], [-5.19, 0.91, 10.45], [-7.78, 4.6, 10.45], [-7.14, 0.93, 10.42], [-9.73, 4.58, 10.42], [-5.18, 3.67, 12.01], [-7.77, 1.84, 12.01], [-7.14, 3.67, 12.01], [-9.73, 1.84, 12.01], [-5.18, 0.92, 13.6], [-7.77, 4.59, 13.6], [-7.14, 0.92, 13.6], [-9.73, 4.59, 13.6], [-5.18, 3.67, 15.2], [-7.77, 1.84, 15.2], [-7.14, 3.67, 15.2], [-9.73, 1.84, 15.2], [-5.18, 0.92, 16.79], [-7.77, 4.59, 16.79], [-7.14, 0.92, 16.79], [-9.73, 4.59, 16.79], [-5.18, 3.67, 18.38], [-7.77, 1.84, 18.38], [-7.14, 3.67, 18.38], [-9.73, 1.84, 18.38], [-5.18, 0.92, 19.97], [-7.77, 4.6, 19.96], [-7.13, 0.92, 19.95], [-9.72, 4.6, 19.96], [-5.19, 3.67, 21.55], [-7.77, 1.85, 21.52], [-7.14, 3.68, 21.54], [-9.72, 1.84, 21.57], [-5.19, 0.88, 23.15], [-7.77, 4.61, 23.17], [-7.13, 0.92, 23.1], [-9.71, 4.6, 23.11], [-5.22, 3.64, 24.66], [-7.79, 1.98, 24.55], [-7.09, 3.69, 24.69], [-9.67, 1.86, 24.73], [-3.65, 5.25, 48.74], [-1.2, 3.07, 48.74], [-6.37, 5.26, 48.76], [-8.84, 3.1, 48.75], [-7.62, 1.42, 47.76], [-2.44, 1.41, 47.72], [-5.02, 4.28, 47.78], [-10.21, 4.06, 47.78], [-6.38, 3.29, 46.8], [-8.86, 5.07, 46.8], [-3.68, 3.28, 46.78], [-1.19, 5.05, 46.78], [-8.86, 2.32, 45.78], [-6.38, 0.51, 45.79], [-1.21, 2.31, 45.76], [-3.66, 0.52, 45.76], [-2.44, 4.17, 44.77], [-7.62, 4.17, 44.81], [-10.2, 1.39, 44.73], [-5.04, 1.44, 44.73], [-1.18, 0.45, 43.69], [-3.69, 2.38, 43.69], [-8.83, 0.5, 43.69], [-6.41, 2.34, 43.7], [-3.68, 5.14, 42.78], [-1.2, 3.2, 42.79], [-6.36, 5.02, 42.88], [-8.88, 3.32, 42.88], [-7.62, 1.42, 41.74], [-2.44, 1.42, 41.76], [-5.03, 4.17, 41.75], [-10.21, 4.17, 41.75], [-6.38, 3.2, 40.72], [-8.86, 5.14, 40.72], [-3.71, 3.32, 40.62], [-1.17, 5.02, 40.63], [-8.86, 2.38, 39.82], [-6.38, 0.45, 39.83], [-1.18, 2.26, 39.92], [-3.7, 0.56, 39.92], [-2.44, 4.17, 38.79], [-7.62, 4.17, 38.8], [-10.22, 1.41, 38.79], [-5.03, 1.41, 38.79], [-1.2, 0.44, 37.76], [-3.68, 2.38, 37.76], [-8.89, 0.56, 37.66], [-6.36, 2.26, 37.67], [-3.68, 5.14, 36.86], [-1.2, 3.2, 36.87], [-6.36, 5.02, 36.97], [-8.88, 3.32, 36.96], [-7.62, 1.42, 35.83], [-2.44, 1.42, 35.84], [-5.03, 4.17, 35.83], [-10.21, 4.17, 35.84], [-6.38, 3.2, 34.8], [-8.86, 5.14, 34.8], [-3.71, 3.32, 34.7], [-1.17, 5.02, 34.71], [-8.86, 2.38, 33.91], [-6.38, 0.45, 33.91], [-1.18, 2.26, 34.01], [-3.7, 0.56, 34.01], [-2.44, 4.17, 32.87], [-7.62, 4.17, 32.89], [-10.22, 1.41, 32.88], [-5.03, 1.41, 32.88], [-1.2, 0.44, 31.84], [-3.68, 2.38, 31.85], [-8.89, 0.56, 31.75], [-6.36, 2.26, 31.75], [-3.7, 5.14, 30.98], [-1.12, 3.19, 30.97], [-6.43, 5.08, 30.98], [-8.76, 3.34, 30.87], [-7.67, 1.4, 29.81], [-2.48, 1.38, 29.88], [-5.04, 4.19, 29.94], [-10.21, 4.13, 29.83], [-6.41, 3.3, 28.86], [-8.91, 5.1, 28.74], [-3.63, 3.32, 28.93], [-1.36, 4.82, 28.81], [-8.69, 2.25, 27.52], [-5.88, 0.68, 28.35], [-0.71, 1.74, 28.49], [-3.38, 1.42, 27.28], [-2.28, 3.91, 26.94], [-7.43, 4.18, 26.94], [-10.3, 1.58, 26.68], [-5.17, 1.28, 26.61], [-1.56, 0.79, 25.83], [-4.62, 4.28, 26.25], [-9.8, 4.54, 26.13], [-7.03, 0.97, 25.98]], "relaxed_positions_A": [[-0.13, 0.73, 7.47], [-2.72, 4.78, 7.47], [-1.93, 0.93, 7.24], [-4.52, 4.57, 7.24], [-0.0, 3.65, 8.79], [-2.59, 1.86, 8.79], [-1.95, 3.68, 8.83], [-4.54, 1.84, 8.83], [-0.01, 0.91, 10.45], [-2.6, 4.6, 10.45], [-1.96, 0.93, 10.42], [-4.55, 4.58, 10.42], [-0.0, 3.67, 12.01], [-2.59, 1.84, 12.01], [-1.95, 3.67, 12.01], [-4.54, 1.84, 12.01], [-0.0, 0.92, 13.6], [-2.59, 4.59, 13.6], [-1.95, 0.92, 13.6], [-4.54, 4.59, 13.6], [-0.0, 3.67, 15.2], [-2.59, 1.84, 15.2], [-1.95, 3.67, 15.2], [-4.54, 1.84, 15.2], [-0.0, 0.92, 16.79], [-2.59, 4.59, 16.79], [-1.95, 0.92, 16.79], [-4.54, 4.59, 16.79], [-0.0, 3.67, 18.38], [-2.59, 1.84, 18.38], [-1.95, 3.67, 18.38], [-4.54, 1.84, 18.38], [-10.37, 0.92, 19.97], [-2.59, 4.59, 19.97], [-1.95, 0.91, 19.96], [-4.54, 4.59, 19.97], [-0.0, 3.68, 21.54], [-2.59, 1.83, 21.54], [-1.95, 3.66, 21.55], [-4.54, 1.83, 21.58], [-0.02, 0.9, 23.17], [-2.59, 4.56, 23.18], [-1.96, 0.88, 23.1], [-4.53, 4.58, 23.14], [-0.05, 3.69, 24.64], [-2.6, 1.86, 24.63], [-1.93, 3.6, 24.69], [-4.51, 1.8, 24.75], [-5.31, 0.73, 7.47], [-7.9, 4.78, 7.47], [-7.12, 0.93, 7.24], [-9.71, 4.57, 7.24], [-5.18, 3.65, 8.79], [-7.77, 1.86, 8.79], [-7.13, 3.68, 8.83], [-9.72, 1.84, 8.83], [-5.19, 0.91, 10.45], [-7.78, 4.6, 10.45], [-7.14, 0.93, 10.42], [-9.73, 4.58, 10.42], [-5.18, 3.67, 12.01], [-7.77, 1.84, 12.01], [-7.14, 3.67, 12.01], [-9.73, 1.84, 12.01], [-5.18, 0.92, 13.6], [-7.77, 4.59, 13.6], [-7.14, 0.92, 13.6], [-9.73, 4.59, 13.6], [-5.18, 3.67, 15.2], [-7.77, 1.84, 15.2], [-7.14, 3.67, 15.2], [-9.73, 1.84, 15.2], [-5.18, 0.92, 16.79], [-7.77, 4.59, 16.79], [-7.14, 0.92, 16.79], [-9.73, 4.59, 16.79], [-5.18, 3.67, 18.38], [-7.77, 1.84, 18.38], [-7.14, 3.67, 18.38], [-9.73, 1.84, 18.38], [-5.18, 0.91, 19.97], [-7.77, 4.59, 19.97], [-7.13, 0.92, 19.95], [-9.73, 4.6, 19.96], [-5.19, 3.66, 21.55], [-7.77, 1.85, 21.53], [-7.14, 3.68, 21.55], [-9.73, 1.84, 21.58], [-5.19, 0.88, 23.16], [-7.77, 4.61, 23.18], [-7.13, 0.92, 23.1], [-9.71, 4.61, 23.11], [-5.22, 3.62, 24.66], [-7.8, 1.97, 24.56], [-7.09, 3.68, 24.7], [-9.68, 1.88, 24.73], [-3.65, 5.24, 48.66], [-1.2, 3.07, 48.66], [-6.37, 5.26, 48.68], [-8.84, 3.1, 48.67], [-7.62, 1.41, 47.68], [-2.44, 1.41, 47.65], [-5.02, 4.28, 47.71], [-10.21, 4.05, 47.7], [-6.38, 3.28, 46.72], [-8.86, 5.07, 46.72], [-3.69, 3.28, 46.7], [-1.19, 5.05, 46.7], [-8.86, 2.32, 45.71], [-6.39, 0.51, 45.71], [-1.21, 2.3, 45.69], [-3.66, 0.52, 45.68], [-2.44, 4.17, 44.7], [-7.62, 4.17, 44.73], [-10.21, 1.39, 44.66], [-5.04, 1.44, 44.66], [-1.19, 0.45, 43.61], [-3.69, 2.37, 43.61], [-8.83, 0.5, 43.62], [-6.41, 2.33, 43.62], [-3.68, 5.14, 42.7], [-1.2, 3.2, 42.71], [-6.36, 5.02, 42.8], [-8.88, 3.32, 42.8], [-7.63, 1.41, 41.67], [-2.44, 1.41, 41.68], [-5.04, 4.17, 41.67], [-10.21, 4.16, 41.67], [-6.39, 3.2, 40.64], [-8.86, 5.14, 40.64], [-3.71, 3.32, 40.54], [-1.17, 5.02, 40.55], [-8.86, 2.38, 39.74], [-6.38, 0.44, 39.75], [-1.18, 2.26, 39.85], [-3.7, 0.56, 39.85], [-2.44, 4.17, 38.71], [-7.62, 4.17, 38.73], [-10.22, 1.41, 38.72], [-5.03, 1.41, 38.72], [-1.2, 0.44, 37.68], [-3.68, 2.38, 37.69], [-8.89, 0.56, 37.59], [-6.36, 2.26, 37.59], [-3.68, 5.14, 36.79], [-1.2, 3.2, 36.79], [-6.36, 5.02, 36.89], [-8.88, 3.32, 36.89], [-7.63, 1.41, 35.75], [-2.44, 1.41, 35.77], [-5.04, 4.17, 35.76], [-10.21, 4.16, 35.76], [-6.39, 3.2, 34.72], [-8.86, 5.14, 34.73], [-3.71, 3.32, 34.63], [-1.17, 5.02, 34.63], [-8.86, 2.38, 33.83], [-6.38, 0.44, 33.84], [-1.18, 2.26, 33.93], [-3.7, 0.56, 33.93], [-2.44, 4.17, 32.79], [-7.62, 4.17, 32.81], [-10.22, 1.41, 32.8], [-5.03, 1.41, 32.8], [-1.2, 0.44, 31.77], [-3.68, 2.38, 31.77], [-8.89, 0.56, 31.67], [-6.36, 2.26, 31.67], [-3.69, 5.16, 30.95], [-1.14, 3.19, 30.93], [-6.43, 5.08, 30.94], [-8.78, 3.33, 30.85], [-7.68, 1.42, 29.76], [-2.5, 1.38, 29.82], [-5.04, 4.2, 29.91], [-10.21, 4.13, 29.81], [-6.39, 3.29, 28.85], [-8.89, 5.09, 28.73], [-3.62, 3.35, 28.89], [-1.35, 4.83, 28.78], [-8.66, 2.28, 27.49], [-5.88, 0.67, 28.35], [-0.65, 1.75, 28.52], [-3.39, 1.39, 27.31], [-2.27, 3.93, 26.92], [-7.42, 4.23, 26.95], [-10.29, 1.61, 26.67], [-5.17, 1.26, 26.6], [-1.56, 0.78, 25.85], [-4.62, 4.27, 26.26], [-9.8, 4.55, 26.12], [-7.04, 0.95, 25.97]], "largest_force_eV_per_A": 0.016}, "notes_on_the_results": {"warnings": ["The joined cell has rearranged, moving an atom of F in AgAuF₄ by 2.1 Å, and another search could end elsewhere.", "The crystals have begun to react or mix, and the values include that. These atoms have lost at least half of their shortest bonds to their own crystal, and are bonded to the other: 2 F of AgAuF₄ (from Au to Ga)."]}, "run_times": ["structure search with the learned potential PET-MAD and D3 (192 atoms): 874 s on 16 vCPUs (AMD EPYC).", "r²SCAN+rVV10 potentials and edges of a bulk crystal in our DFT code, 2 runs (4 to 12 atoms): 5 to 6 s each on 16 vCPUs (AMD EPYC, Intel Xeon).", "HSE06 band edges of a bulk crystal in our DFT code, 2 runs (4 to 12 atoms): 8 to 9 s each on 16 vCPUs (AMD EPYC, Intel Xeon).", "r²SCAN+rVV10 relaxation of a slab in our DFT code, 3 runs (96 to 192 atoms): 56 to 804 s each on 16 vCPUs (AMD EPYC).", "r²SCAN+rVV10 single point of a slab in our DFT code, 3 runs (96 to 192 atoms): 28 to 378 s each on 16 vCPUs (AMD EPYC, Intel Xeon)."]}